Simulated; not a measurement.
{"material": "P-62m TaN(10-10) on P4₁2₁2 TeO₂(110)", "family": "metals on semiconductors and insulators", "design": {"substrate": "TeO2", "film": "TaN", "fit": 1}, "method": "One abrupt interface between two stoichiometric slabs in vacuum, at 0 K, with the film strained to the substrate. Indices are on the axes of each space group's standard setting. Each crystal was relaxed beforehand in r²SCAN+rVV10 in VASP. The learned potential PET-MAD ranked its faces and endings, and with D3 chose the arrangement, and but for magnetic metals and some other magnets set the film's thinning and inner displacements and each slab's far face, which DFT holds as they are. r²SCAN+rVV10 in our DFT code (PAW, 480 eV, dipole correction) relaxed up to 6 Å on each side of the interface, and the same atoms of each slab alone, for up to three pairs of endings. The values are those of the pair with the highest work of separation less the cost of its two cuts, which is the potential's less what the bare slabs gain in DFT. Band edges are those of the unstrained bulk crystals in HSE06, plus any spin–orbit shift from r²SCAN in VASP, lined up by the atoms' potentials in each slab's middle, and followed to the interface along any field there.", "check_against_measurements": {"summary": "The barriers were compared with published measurements on 249 pairs, whatever face was measured and with a pair's two barriers related by its measured gap, and were 0.45 eV off for electrons and 0.53 for holes (root mean square), with the largest misses on wide gaps. Their differences between two substrates under one metal beat predicting none, though for electrons only narrowly without the gaps of over 5 eV, but those between two metals on one substrate didn't: they were 0.44 eV off against 0.38, though 70% of those measured at 0.2 eV or more had the right sign. The works were compared with those of 62 pairs, mostly from liquid drops on ceramics or glass and then raised by 28% (the median by which the solid metals' calculated surface energies exceed their liquids' measured surface tensions), and were 0.76 J/m² too high on average, most of all on nitrides, SiC and diamond, and their differences were worse than predicting none (1.04 against 0.54 J/m²). The dipole is unchecked. Where two metals' barriers were calculated to differ by 0.65 eV or more, the measured difference was typically a third of that, so a ranking of metals is the calculation's, and may not hold in real contacts. The 25 electron barriers that were calculated at 0.6 eV or less, with 1.5 eV or more for holes, were 0.5 eV too low on average. About a fifth of the library was added after this comparison: most of its magnets, ordered alloys and semimetals, every crystal of over 24 atoms, and those with Pr, Nd or a noble gas. Eleven electron barriers with those metals, seven of them Cr's, were then 0.77 eV off, or 0.43 without Cr on BN, which was 2.2 eV too low. Three more were stopped unfinished.", "properties": {"electron barrier": {"bar": "missed, with an error in a change of substrate of 0.63 eV, against a bar of 0.40 and 1.31 for predicting no change", "least_change_taken_as_resolved": "0.65 eV"}, "hole barrier": {"bar": "missed, with an error in a change of substrate of 0.80 eV, against a bar of 0.40 and 1.71 for predicting no change", "least_change_taken_as_resolved": "0.8 eV"}}, "failed": {"a barrier's change between two metals on one substrate": "an error of 0.44 eV, against a bar of 0.40 and 0.38 for predicting no change", "work of separation": "an error in a change of 1.04 J/m², against a bar of 0.45 and 0.54 for predicting no change"}}, "known_limit": "Against measurements of liquid metals on crystals with a gap, this method's works of separation did worse than predicting no change. They are those of ideal, clean faces, and can be many times the measured ones, above all on diamond, SiC and nitrides.", "warnings": ["Nothing tests how far the two crystals would react in time, or whether this interface could be grown. Other faces, endings or oxygen contents can give very different values."], "caution": "Some of these results are doubtful; see the notes after them.", "substrate": {"formula": "TeO2", "space_group": "P4_12_12", "lattice_lengths_A": [4.776, 4.776, 7.6], "face": "(110)", "cells_in_the_ending": 1, "outer_planes_before_relaxing": "O, Te₂ at 0.5 Å, O at 0.8 Å, O₂ at 1.7 Å (the cut goes through a plane of TeO₂, and leaves it partly filled, with O)", "on_the_relaxed_bare_face": "each element's outermost atom lies at a depth of 0.0 Å for O and 0.8 Å for Te", "hse06_gap_eV": 4.13, "r2scan_rvv10_gap_without_spin_orbit_coupling_eV": 3.46, "spin_orbit_coupling_included": true, "bare_ionisation_energy_eV": 6.52, "bare_electron_affinity_eV": 2.4}, "film": {"formula": "TaN", "space_group": "P-62m", "lattice_lengths_A": [5.193, 5.193, 2.905], "face": "(10-10)", "cells_in_the_ending": 1, "outer_planes_before_relaxing": "TaN, TaN at 1.4 Å, TaN at 3.0 Å", "on_the_relaxed_bare_face": "each element's outermost atom lies at a depth of 0.0 Å for Ta and 0.1 Å for N", "note": "The lattice lengths are the unstrained crystal's, and the bare levels the strained film's.", "bare_work_function_eV": 4.61}, "fit": "7 cells of TaN(10-10) on 2 of TeO₂(110), with [1-21-6] along [001], in 102.7 Å² and 270 atoms; the film is strained by +0.5% and −3.2% in the plane and +1.3% along its normal", "values": {"electron_barrier_eV": 1.5, "hole_barrier_eV": 2.63, "work_of_separation_J_per_m2": 3.2, "shortest_distance_across_A": 1.89, "interface_dipole_eV": 0.72}, "standard_errors": {}, "definitions": {"electron_barrier_eV": "The substrate's conduction edge less the Fermi level.", "hole_barrier_eV": "The Fermi level less the substrate's valence edge.", "work_of_separation_J_per_m2": "The energy to part the interface into two relaxed slabs, with the film still strained.", "shortest_distance_across_A": "The shortest distance between an atom of the substrate and one of the film.", "interface_dipole_eV": "How far joining raises the film's levels against the substrate's, from where a common vacuum level puts them."}, "search": ["the learned potential PET-MAD, with D3's dispersion, relaxed 120 placings of 6 pairs of endings, and has a work of separation of 3.13 J/m² for this one", "TeO₂ ends, before relaxing and in one cell of its face, in O, Te₂ at 0.5 Å, O at 0.8 Å, O₂ at 1.7 Å (the cut goes through a plane of TeO₂, and leaves it partly filled, with O)", "TaN ends, before relaxing and in one cell of its face, in TaN, TaN at 1.4 Å, TaN at 3.0 Å"], "other_endings": ["in the same DFT with TeO₂ ending in Te₂, O₂ at 0.4 Å, O₂ at 1.3 Å, O₂ at 2.0 Å (the cut goes through a plane of Te₄, and leaves it partly filled, with Te₂) and TaN ending in TaN, TaN at 1.6 Å, TaN at 2.9 Å, which ranks 0.19 J/m² behind: electron barrier 2.51 eV, hole barrier 1.61 eV, dipole −0.71 eV and work of separation 3.02 J/m², with a bare ionisation energy of 6.10 eV for TeO₂, a bare work function of 3.78 eV for TaN and Ta–O nearest across (its joined cell's furthest atom, of O, moved 3.95 Å; less sure, for a rearranged joined cell, the start of a reaction or of mixing and an unsettled relaxation)", "in the same DFT with TaN ending in TaN, TaN at 1.6 Å, TaN at 2.9 Å, which ranks 0.33 J/m² behind: electron barrier 2.07 eV, hole barrier 2.05 eV, dipole −0.69 eV and work of separation 2.96 J/m², with a bare work function of 3.78 eV for TaN and Ta–O nearest across (its joined cell's furthest atom, of O, moved 2.59 Å; less sure, for a rearranged joined cell and the start of a reaction or of mixing)"], "bonding": "shortest distance across 1.89 Å (Ta–O, the film's atom first); contacts within 1.17 times their covalent radii and 0.7 Å of both atoms' shortest: Ta–O 8.8 per nm² at 1.89–2.22 Å, Ta–Te 1.0 per nm² at 2.69 Å", "structure": {"cell_A": [[0.0, 7.6, 0.0], [-13.508, 0.0, 0.0], [0.0, 0.0, 50.4]], "symbols": "O Te Te O O O O O O O Te Te Te Te O O O O O O O O Te Te Te Te O O O O O O O O Te Te Te Te O O O O O O O O Te Te Te Te O O O O O O O O Te Te Te Te O O O O O O O Te Te O O Te Te O O O O O O O Te Te Te Te O O O O O O O O Te Te Te Te O O O O O O O O Te Te Te Te O O O O O O O O Te Te Te Te O O O O O O O O Te Te Te Te O O O O O O O Te Te O Ta N Ta N N Ta Ta N Ta N N Ta Ta N Ta N N Ta Ta N Ta N N Ta Ta N Ta N N Ta Ta N Ta N N Ta Ta N Ta N N Ta Ta N Ta N N Ta Ta N Ta N N Ta Ta N Ta N N Ta Ta N Ta N N Ta Ta N Ta N N Ta Ta N Ta N N Ta Ta N Ta N N Ta Ta N Ta N N Ta Ta N Ta N N Ta Ta N Ta N N Ta Ta N Ta N N Ta Ta N Ta N N Ta Ta N Ta N N Ta Ta N Ta N N Ta", "substrate_atoms": 144, "positions_from_the_learned_potential_A": [[-1.62, 2.94, 7.63], [-3.12, 2.23, 8.32], [-7.26, 7.58, 8.43], [-2.41, 0.4, 8.63], [-6.43, 1.21, 9.55], [-0.55, 6.06, 9.5], [-3.83, 5.31, 10.34], [-2.96, 2.48, 10.23], [-5.48, 3.25, 11.11], [-1.4, 4.21, 11.36], [-3.48, 3.94, 11.48], [-6.66, 1.89, 11.62], [-0.21, 5.65, 11.58], [-3.45, 7.56, 11.75], [-1.4, 7.08, 11.98], [-5.5, 0.44, 12.05], [-3.01, 1.36, 12.97], [-3.84, 6.15, 12.97], [-0.38, 5.25, 13.68], [-6.34, 2.4, 13.64], [-2.04, 3.31, 14.59], [-4.71, 4.29, 14.59], [-6.75, 3.8, 14.85], [-3.22, 1.9, 15.0], [-3.53, 5.7, 15.0], [-6.75, 0.0, 15.16], [-4.71, 7.11, 15.41], [-2.04, 0.49, 15.41], [-6.35, 1.41, 16.34], [-0.41, 6.19, 16.34], [-3.78, 5.21, 17.04], [-2.97, 2.39, 17.04], [-5.42, 3.31, 17.97], [-1.34, 4.29, 17.97], [-3.38, 3.8, 18.23], [-6.6, 1.9, 18.38], [-0.15, 5.7, 18.38], [-3.38, 0.0, 18.53], [-1.34, 7.11, 18.79], [-5.42, 0.49, 18.79], [-2.97, 1.41, 19.72], [-3.78, 6.19, 19.72], [-0.41, 5.21, 20.42], [-6.35, 2.39, 20.42], [-2.04, 3.31, 21.35], [-4.71, 4.29, 21.35], [-6.75, 3.8, 21.6], [-3.22, 1.9, 21.76], [-3.53, 5.7, 21.76], [-6.75, 0.0, 21.91], [-4.71, 7.11, 22.16], [-2.04, 0.49, 22.16], [-6.37, 1.33, 23.28], [-0.49, 6.18, 23.11], [-3.68, 5.1, 23.8], [-2.81, 2.4, 23.79], [-5.3, 3.14, 24.95], [-0.92, 4.66, 25.56], [-3.42, 3.66, 25.06], [-6.56, 1.6, 25.22], [-13.25, 6.16, 25.11], [-3.07, 0.14, 25.52], [-0.99, 7.53, 25.56], [-5.24, 0.38, 25.72], [-2.87, 1.75, 26.42], [-3.31, 6.5, 26.98], [-12.84, 5.98, 27.13], [-6.6, 5.08, 27.01], [-6.36, 3.82, 29.26], [-7.88, 4.88, 28.41], [-4.51, 6.94, 28.68], [-7.99, 1.6, 29.21], [-8.37, 2.94, 7.63], [-9.87, 2.23, 8.32], [-0.51, 7.58, 8.43], [-9.16, 0.4, 8.63], [-13.19, 1.21, 9.55], [-7.3, 6.06, 9.5], [-10.59, 5.31, 10.34], [-9.71, 2.48, 10.23], [-12.24, 3.25, 11.11], [-8.15, 4.21, 11.36], [-10.24, 3.94, 11.48], [-13.42, 1.89, 11.62], [-6.97, 5.65, 11.58], [-10.2, 7.56, 11.75], [-8.16, 7.08, 11.98], [-12.25, 0.44, 12.05], [-9.76, 1.36, 12.97], [-10.59, 6.15, 12.97], [-7.13, 5.25, 13.68], [-13.1, 2.4, 13.64], [-8.8, 3.31, 14.59], [-11.47, 4.29, 14.59], [-13.51, 3.8, 14.85], [-9.98, 1.9, 15.0], [-10.29, 5.7, 15.0], [0.0, 0.0, 15.16], [-11.47, 7.11, 15.41], [-8.8, 0.49, 15.41], [-13.1, 1.41, 16.34], [-7.16, 6.19, 16.34], [-10.54, 5.21, 17.04], [-9.72, 2.39, 17.04], [-12.17, 3.31, 17.97], [-8.09, 4.29, 17.97], [-10.13, 3.8, 18.23], [-13.35, 1.9, 18.38], [-6.91, 5.7, 18.38], [-10.13, 0.0, 18.53], [-8.09, 7.11, 18.79], [-12.17, 0.49, 18.79], [-9.72, 1.41, 19.72], [-10.54, 6.19, 19.72], [-7.16, 5.21, 20.42], [-13.1, 2.39, 20.42], [-8.8, 3.31, 21.35], [-11.47, 4.29, 21.35], [0.0, 3.8, 21.6], [-9.98, 1.9, 21.76], [-10.29, 5.7, 21.76], [0.0, 0.0, 21.91], [-11.47, 7.11, 22.16], [-8.8, 0.49, 22.16], [-13.08, 1.36, 23.14], [-7.16, 6.13, 23.0], [-10.35, 5.3, 23.77], [-9.56, 2.42, 23.77], [-11.99, 3.42, 24.39], [-7.98, 4.32, 24.8], [-10.03, 3.84, 24.96], [-13.22, 2.19, 25.14], [-6.71, 5.68, 25.08], [-9.98, 0.33, 25.5], [-7.76, 7.26, 25.42], [-11.99, 0.82, 25.67], [-9.42, 1.86, 26.38], [-10.2, 6.77, 27.02], [-7.85, 6.75, 28.61], [-12.68, 3.04, 26.96], [-12.24, 4.47, 29.17], [-0.22, 4.43, 27.71], [-10.98, 7.56, 28.76], [-0.5, 2.36, 29.32], [-11.71, 4.37, 42.77], [-10.26, 3.18, 42.62], [-12.69, 7.11, 41.25], [-12.41, 4.97, 41.01], [-10.5, 3.36, 39.93], [-10.72, 5.45, 39.68], [-0.13, 6.02, 38.16], [-12.11, 4.73, 38.18], [-10.74, 5.47, 36.65], [-10.52, 3.38, 36.37], [-12.45, 5.0, 35.4], [-8.81, 3.84, 35.11], [-11.7, 4.37, 33.61], [-10.16, 3.07, 33.59], [-12.62, 7.04, 32.08], [-12.42, 4.94, 31.8], [-10.48, 3.31, 30.8], [-10.75, 5.36, 30.56], [-0.13, 2.2, 42.77], [-12.19, 1.01, 42.62], [-1.11, 4.94, 41.25], [-0.83, 2.8, 41.01], [-12.43, 1.19, 39.93], [-12.65, 3.28, 39.68], [-2.06, 3.85, 38.16], [-0.53, 2.56, 38.18], [-12.67, 3.3, 36.65], [-12.45, 1.21, 36.37], [-0.87, 2.83, 35.4], [-10.73, 1.66, 35.12], [-0.1, 2.18, 33.63], [-12.06, 0.89, 33.59], [-1.04, 4.89, 32.12], [-0.83, 2.8, 31.85], [-12.34, 1.11, 30.85], [-12.61, 3.17, 30.61], [-9.78, 6.54, 42.77], [-8.33, 5.35, 42.62], [-10.76, 1.68, 41.25], [-10.48, 7.14, 41.01], [-8.57, 5.53, 39.93], [-8.79, 0.03, 39.68], [-11.71, 0.59, 38.16], [-10.18, 6.9, 38.18], [-8.81, 0.04, 36.65], [-8.59, 5.56, 36.37], [-10.51, 7.17, 35.38], [-6.88, 6.02, 35.11], [-9.79, 6.57, 33.57], [-8.26, 5.28, 33.58], [-10.66, 1.62, 32.05], [-10.42, 7.12, 31.71], [-8.58, 5.43, 30.7], [-8.61, 7.58, 30.3], [-5.92, 3.28, 42.77], [-4.47, 2.09, 42.62], [-6.9, 6.03, 41.25], [-6.62, 3.89, 41.01], [-4.71, 2.28, 39.93], [-4.93, 4.37, 39.68], [-7.85, 4.93, 38.16], [-6.32, 3.64, 38.18], [-4.95, 4.38, 36.65], [-4.73, 2.3, 36.37], [-6.66, 3.93, 35.4], [-3.02, 2.76, 35.12], [-5.92, 3.32, 33.61], [-4.39, 2.01, 33.59], [-6.87, 6.03, 32.09], [-6.64, 3.94, 31.82], [-4.7, 2.31, 30.8], [-4.88, 4.38, 30.63], [-7.85, 1.11, 42.77], [-6.4, 7.52, 42.62], [-8.83, 3.85, 41.25], [-8.55, 1.71, 41.01], [-6.64, 0.1, 39.93], [-6.86, 2.2, 39.68], [-9.78, 2.76, 38.16], [-8.25, 1.47, 38.18], [-6.88, 2.21, 36.65], [-6.66, 0.13, 36.37], [-8.59, 1.75, 35.39], [-4.95, 0.59, 35.12], [-7.85, 1.15, 33.59], [-6.32, 7.46, 33.6], [-8.81, 3.82, 32.07], [-8.53, 1.71, 31.76], [-6.56, 0.12, 30.85], [-6.83, 2.2, 30.57], [-3.99, 5.45, 42.77], [-2.54, 4.26, 42.62], [-4.97, 0.6, 41.25], [-4.69, 6.06, 41.01], [-2.78, 4.45, 39.93], [-3.0, 6.54, 39.68], [-5.92, 7.1, 38.16], [-4.39, 5.82, 38.18], [-3.02, 6.55, 36.65], [-2.8, 4.47, 36.37], [-4.74, 6.1, 35.4], [-1.08, 4.92, 35.12], [-3.99, 5.49, 33.62], [-2.46, 4.19, 33.61], [-4.93, 0.59, 32.04], [-4.7, 6.07, 31.83], [-2.76, 4.43, 30.82], [-2.86, 6.47, 30.74], [-2.06, 0.03, 42.77], [-0.61, 6.43, 42.62], [-3.04, 2.77, 41.25], [-2.76, 0.63, 41.01], [-0.85, 6.62, 39.93], [-1.07, 1.11, 39.68], [-3.99, 1.67, 38.16], [-2.46, 0.39, 38.18], [-1.09, 1.12, 36.65], [-0.87, 6.64, 36.37], [-2.8, 0.67, 35.4], [-12.66, 7.09, 35.12], [-2.06, 0.06, 33.61], [-0.52, 6.35, 33.6], [-3.01, 2.77, 32.07], [-2.75, 0.68, 31.75], [-0.81, 6.59, 30.8], [-0.95, 1.07, 30.67]], "relaxed_positions_A": [[-1.62, 2.94, 7.63], [-3.12, 2.23, 8.32], [-7.26, 7.58, 8.43], [-2.41, 0.4, 8.63], [-6.43, 1.21, 9.55], [-0.55, 6.06, 9.5], [-3.83, 5.31, 10.34], [-2.96, 2.48, 10.23], [-5.48, 3.25, 11.11], [-1.4, 4.21, 11.36], [-3.48, 3.94, 11.48], [-6.66, 1.89, 11.62], [-0.21, 5.65, 11.58], [-3.45, 7.56, 11.75], [-1.4, 7.08, 11.98], [-5.5, 0.44, 12.05], [-3.01, 1.36, 12.97], [-3.84, 6.15, 12.97], [-0.38, 5.25, 13.68], [-6.34, 2.4, 13.64], [-2.04, 3.31, 14.59], [-4.71, 4.29, 14.59], [-6.75, 3.8, 14.85], [-3.22, 1.9, 15.0], [-3.53, 5.7, 15.0], [-6.75, 0.0, 15.16], [-4.71, 7.11, 15.41], [-2.04, 0.49, 15.41], [-6.35, 1.41, 16.34], [-0.41, 6.19, 16.34], [-3.78, 5.21, 17.04], [-2.97, 2.39, 17.04], [-5.42, 3.31, 17.97], [-1.34, 4.29, 17.97], [-3.38, 3.8, 18.23], [-6.6, 1.9, 18.38], [-0.15, 5.7, 18.38], [-3.38, 0.0, 18.53], [-1.34, 7.11, 18.79], [-5.42, 0.49, 18.79], [-2.97, 1.41, 19.72], [-3.78, 6.19, 19.72], [-0.41, 5.21, 20.42], [-6.35, 2.39, 20.42], [-2.04, 3.31, 21.35], [-4.71, 4.29, 21.35], [-6.75, 3.8, 21.6], [-3.22, 1.9, 21.76], [-3.53, 5.7, 21.76], [-6.75, 0.0, 21.91], [-4.71, 7.11, 22.16], [-2.04, 0.49, 22.16], [-6.38, 1.34, 23.27], [-0.51, 6.18, 23.09], [-3.68, 5.1, 23.79], [-2.8, 2.41, 23.78], [-5.28, 3.13, 24.92], [-0.94, 4.64, 25.5], [-3.4, 3.67, 25.04], [-6.53, 1.62, 25.2], [-13.28, 6.1, 25.09], [-3.05, 0.14, 25.54], [-1.0, 7.47, 25.6], [-5.22, 0.41, 25.7], [-2.84, 1.78, 26.38], [-3.27, 6.59, 27.08], [-12.79, 5.88, 27.06], [-6.61, 5.11, 26.98], [-6.45, 3.88, 29.26], [-7.91, 4.88, 28.36], [-4.53, 7.07, 28.68], [-8.03, 1.6, 29.26], [-8.37, 2.94, 7.63], [-9.87, 2.23, 8.32], [-0.51, 7.58, 8.43], [-9.16, 0.4, 8.63], [-13.19, 1.21, 9.55], [-7.3, 6.06, 9.5], [-10.59, 5.31, 10.34], [-9.71, 2.48, 10.23], [-12.24, 3.25, 11.11], [-8.15, 4.21, 11.36], [-10.24, 3.94, 11.48], [-13.42, 1.89, 11.62], [-6.97, 5.65, 11.58], [-10.2, 7.56, 11.75], [-8.16, 7.08, 11.98], [-12.25, 0.44, 12.05], [-9.76, 1.36, 12.97], [-10.59, 6.15, 12.97], [-7.13, 5.25, 13.68], [-13.1, 2.4, 13.64], [-8.8, 3.31, 14.59], [-11.47, 4.29, 14.59], [-13.51, 3.8, 14.85], [-9.98, 1.9, 15.0], [-10.29, 5.7, 15.0], [0.0, 0.0, 15.16], [-11.47, 7.11, 15.41], [-8.8, 0.49, 15.41], [-13.1, 1.41, 16.34], [-7.16, 6.19, 16.34], [-10.54, 5.21, 17.04], [-9.72, 2.39, 17.04], [-12.17, 3.31, 17.97], [-8.09, 4.29, 17.97], [-10.13, 3.8, 18.23], [-13.35, 1.9, 18.38], [-6.91, 5.7, 18.38], [-10.13, 0.0, 18.53], [-8.09, 7.11, 18.79], [-12.17, 0.49, 18.79], [-9.72, 1.41, 19.72], [-10.54, 6.19, 19.72], [-7.16, 5.21, 20.42], [-13.1, 2.39, 20.42], [-8.8, 3.31, 21.35], [-11.47, 4.29, 21.35], [0.0, 3.8, 21.6], [-9.98, 1.9, 21.76], [-10.29, 5.7, 21.76], [0.0, 0.0, 21.91], [-11.47, 7.11, 22.16], [-8.8, 0.49, 22.16], [-13.09, 1.36, 23.13], [-7.17, 6.13, 22.99], [-10.34, 5.29, 23.77], [-9.56, 2.43, 23.76], [-11.99, 3.41, 24.4], [-7.97, 4.31, 24.79], [-10.03, 3.83, 24.96], [-13.19, 2.16, 25.15], [-6.71, 5.68, 25.06], [-9.96, 0.32, 25.5], [-7.74, 7.26, 25.42], [-11.96, 0.8, 25.64], [-9.41, 1.86, 26.34], [-10.16, 6.82, 27.06], [-7.83, 6.72, 28.69], [-12.68, 3.0, 26.96], [-12.23, 4.47, 29.17], [-0.18, 4.38, 27.74], [-11.02, 7.64, 28.76], [-0.51, 2.43, 29.31], [-11.68, 4.34, 42.76], [-10.22, 3.14, 42.61], [-12.66, 7.08, 41.24], [-12.38, 4.94, 41.0], [-10.46, 3.33, 39.92], [-10.69, 5.42, 39.67], [-0.1, 5.98, 38.15], [-12.07, 4.7, 38.16], [-10.7, 5.43, 36.64], [-10.48, 3.35, 36.35], [-12.41, 4.97, 35.39], [-8.77, 3.81, 35.11], [-11.67, 4.34, 33.59], [-10.13, 3.05, 33.62], [-12.62, 7.04, 32.12], [-12.44, 4.95, 31.81], [-10.51, 3.31, 30.87], [-10.77, 5.36, 30.57], [-0.1, 2.16, 42.76], [-12.15, 0.97, 42.61], [-1.08, 4.91, 41.24], [-0.8, 2.77, 41.0], [-12.39, 1.16, 39.92], [-12.62, 3.25, 39.67], [-2.03, 3.81, 38.15], [-0.5, 2.53, 38.16], [-12.63, 3.26, 36.64], [-12.41, 1.18, 36.35], [-0.84, 2.8, 35.39], [-10.69, 1.63, 35.11], [-0.09, 2.16, 33.61], [-12.04, 0.87, 33.61], [-1.04, 4.89, 32.13], [-0.85, 2.81, 31.85], [-12.38, 1.13, 30.89], [-12.62, 3.17, 30.64], [-9.75, 6.51, 42.76], [-8.29, 5.32, 42.61], [-10.73, 1.65, 41.24], [-10.45, 7.11, 41.0], [-8.54, 5.5, 39.92], [-8.76, -0.01, 39.67], [-11.67, 0.56, 38.15], [-10.14, 6.87, 38.16], [-8.77, 0.01, 36.64], [-8.55, 5.52, 36.35], [-10.48, 7.14, 35.38], [-6.85, 5.98, 35.11], [-9.76, 6.53, 33.55], [-8.22, 5.24, 33.61], [-10.68, 1.61, 32.1], [-10.44, 7.13, 31.72], [-8.62, 5.41, 30.74], [-8.63, 7.57, 30.39], [-5.89, 3.25, 42.76], [-4.44, 2.06, 42.61], [-6.87, 5.99, 41.24], [-6.59, 3.85, 41.0], [-4.68, 2.24, 39.92], [-4.9, 4.34, 39.67], [-7.81, 4.9, 38.15], [-6.29, 3.61, 38.16], [-4.91, 4.35, 36.64], [-4.69, 2.27, 36.35], [-6.63, 3.89, 35.39], [-2.98, 2.72, 35.11], [-5.9, 3.28, 33.59], [-4.35, 1.99, 33.61], [-6.87, 6.0, 32.12], [-6.66, 3.92, 31.82], [-4.7, 2.32, 30.84], [-4.92, 4.36, 30.62], [-7.82, 1.08, 42.76], [-6.36, 7.49, 42.61], [-8.8, 3.82, 41.24], [-8.52, 1.68, 41.0], [-6.61, 0.07, 39.92], [-6.83, 2.16, 39.67], [-9.74, 2.73, 38.15], [-8.21, 1.44, 38.16], [-6.84, 2.18, 36.64], [-6.62, 0.09, 36.35], [-8.55, 1.72, 35.38], [-4.91, 0.55, 35.11], [-7.82, 1.11, 33.58], [-6.28, 7.42, 33.61], [-8.81, 3.81, 32.11], [-8.56, 1.72, 31.79], [-6.56, 0.11, 30.88], [-6.82, 2.18, 30.59], [-3.96, 5.42, 42.76], [-2.51, 4.23, 42.61], [-4.94, 0.56, 41.24], [-4.66, 6.02, 41.0], [-2.75, 4.41, 39.92], [-2.97, 6.51, 39.67], [-5.88, 7.07, 38.15], [-4.36, 5.78, 38.16], [-2.98, 6.52, 36.64], [-2.76, 4.44, 36.35], [-4.7, 6.07, 35.38], [-1.05, 4.89, 35.12], [-3.97, 5.46, 33.58], [-2.42, 4.16, 33.62], [-4.92, 0.57, 32.09], [-4.73, 6.07, 31.8], [-2.79, 4.44, 30.86], [-2.88, 6.48, 30.71], [-2.03, -0.01, 42.76], [-0.58, 6.4, 42.61], [-3.01, 2.74, 41.24], [-2.73, 0.6, 41.0], [-0.82, 6.59, 39.92], [-1.04, 1.08, 39.67], [-3.96, 1.64, 38.15], [-2.43, 0.35, 38.16], [-1.06, 1.09, 36.64], [-0.83, 6.61, 36.35], [-2.76, 0.63, 35.38], [-12.62, 7.06, 35.12], [-2.03, 0.03, 33.58], [-0.49, 6.32, 33.63], [-3.0, 2.76, 32.1], [-2.77, 0.69, 31.75], [-0.81, 6.6, 30.84], [-0.97, 1.08, 30.63]], "largest_force_eV_per_A": 0.078}, "notes_on_the_results": {"warnings": ["TeO₂'s bare levels, and so the dipole, are those of its partly filled plane, and may be far from a real surface's. So may the line-up, where the crystals hardly bond.", "The joined cell has rearranged, moving an atom of O in TeO₂ by 3.9 Å, and another search could end elsewhere.", "The crystals have begun to react or mix, and the values include that. These atoms have lost at least half of their shortest bonds to their own crystal, and are bonded to the other: 5 O of TeO₂ (from Te to Ta) and 2 Te of TeO₂ (from O to Ta)."]}, "run_times": ["structure search with the learned potential PET-MAD and D3 (270 atoms): 1,257 s on 16 vCPUs (Intel Xeon).", "r²SCAN+rVV10 potentials and edges of a bulk crystal in our DFT code (12 atoms): 5 s on 16 vCPUs (AMD EPYC).", "HSE06 band edges of a bulk crystal in our DFT code (12 atoms): 10 s on 16 vCPUs (AMD EPYC).", "r²SCAN+rVV10 relaxation of a slab in our DFT code, 9 runs (126 to 270 atoms): 128 to 3,501 s each on 16 vCPUs (Intel Xeon).", "r²SCAN+rVV10 single point of a slab in our DFT code, 3 runs (270 atoms): 658 to 796 s each on 60 vCPUs (Intel Xeon).", "r²SCAN+rVV10 single point of a slab in our DFT code, 4 runs (126 to 144 atoms): 59 to 446 s each on 16 vCPUs (AMD EPYC, Intel Xeon)."]}